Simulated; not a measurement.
{"formula": "Li10N3At", "space_group": "P-6m2", "property": "effective masses", "method": {"name": "r²SCAN without spin–orbit coupling or phonons, as the bare bands' conductivity masses, averaged over each edge's carriers at 300 K", "program": "The DFT code and BoltzTraP2 26.3.1", "known_error": "In our tests against HSE06 with spin–orbit coupling, r²SCAN's mean masses were 8% off for the electrons of 12 semiconductors and 13% off for the holes of nine, which were mostly too light."}, "notes": ["A carrier's mass is the harmonic mean over directions.", "The distance to the next band is the least at one k-point, among the states within 0.1 eV of the edge.", "Spin–orbit coupling on its heavy atoms can change the masses markedly.", "The remaining notes are on the crystal's structure and ground state.", "Nearly all the compounds of At from which the hull is built are copies of like elements' compounds, so a missing competing phase is likelier than usual.", "Spin–orbit coupling, left out unless a result names it, is strong in At. In our r²SCAN tests it raised four astatides' formation energies by 0.2 eV per At atom, lowered KAtF₄'s by as much, and narrowed the astatides' gaps by up to 0.9 eV.", "The gap in r²SCAN is typically 20 to 30% too narrow, by our tests."], "caution": "Some of these results are doubtful; see the notes after them.", "values": {"electron_mass_mₑ": 0.38, "electron_masses_by_direction_mₑ": {"in the ab plane": 0.4, "along c": 0.35}, "electron_density_of_states_mass_mₑ": 0.55, "effective_density_of_conduction_states_at_300_K_per_cm3": 1e+19, "conduction_bottom_at": "A", "distance_to_the_next_conduction_band_eV": 1.27, "hole_mass_mₑ": 1.9, "hole_masses_by_direction_mₑ": {"in the ab plane": 1.6, "along c": 3.1}, "hole_density_of_states_mass_mₑ": 2.7, "effective_density_of_valence_states_at_300_K_per_cm3": 1.1e+20, "valence_top_at": "H", "distance_to_the_next_valence_band_eV": 0.19}, "structure": {"cell": {"a": 7.462, "c": 3.944}, "sites": [["Li", "1a", 0, 0, 0], ["Li", "3j", 0.1595, 0.8405, 0], ["Li", "3j", 0.554, 0.446, 0], ["Li", "3k", 0.8412, 0.1588, 0.5], ["N", "3j", 0.8424, 0.1576, 0], ["At", "1d", "1/3", "2/3", 0.5]], "relaxed_in": "r²SCAN", "starting_structure": "a guess, made by putting other elements into another crystal's structure, with its cell estimated from like compounds, by learned potentials and a fit to DFT's volumes"}, "ground_state": {"method": "r²SCAN", "program": "dft", "energy_above_hull_meV_per_atom": 0, "magnetic_order": "none"}, "notes_on_the_results": {"notes": ["HSE06 puts the conduction bottom at Γ, so the electrons' masses may differ from these."]}, "run_times": {"this_property": ["r²SCAN single point with band energies, 3 runs (14 atoms, 54 k-points): from 10 s (bands at 42 k-points) to 10 s (bands at 3 k-points) on 4 vCPUs, summing to 30 s.", "r²SCAN single point with band energies, 3 runs (14 atoms, 54 k-points): from 9 s (bands at 151 k-points) to 12 s (bands at 320 k-points) on 16 vCPUs (AMD EPYC), summing to 33 s.", "BoltzTraP2, band interpolation and Boltzmann transport (14 atoms, 5 bands, 224 irreducible k-points): 15 s on 4 vCPUs (AMD EPYC).", "Together these used 12 vCPU-minutes."]}}